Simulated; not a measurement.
{"material": "P4/nmm BiOBr(001) on R-3m SrCN₂(11-20)", "family": "junctions of semiconductors and insulators", "design": {"substrate": "SrCN2", "film": "BiOBr", "fit": 1}, "method": "One abrupt interface between two stoichiometric slabs in vacuum, at 0 K, with the film strained to the substrate. Indices are on the axes of each space group's standard setting. Each crystal was relaxed beforehand in r²SCAN+rVV10 in VASP. The learned potential PET-MAD ranked its faces and endings, and with D3 chose the arrangement, and but for magnetic metals and some other magnets set the film's thinning and inner displacements and each slab's far face, which DFT holds as they are. r²SCAN+rVV10 in our DFT code (PAW, 480 eV, dipole correction) relaxed up to 6 Å on each side of the interface, and the same atoms of each slab alone, for up to three pairs of endings. The values are those of the pair with the highest work of separation less the cost of its two cuts, which is the potential's less what the bare slabs gain in DFT. Band edges are those of the unstrained bulk crystals in HSE06, plus any spin–orbit shift, lined up by the atoms' potentials in each slab's middle, and followed to the interface along any field there. The spin–orbit shifts of BiOBr are HSE06's own, on that build. They're how far the whole zone's edges move, against the mean potential, when the coupling is turned on. The spin–orbit shifts of SrCN₂ are from r²SCAN in VASP.", "check_against_measurements": {"summary": "The valence offsets were compared with published measurements on 103 pairs, whatever face was measured, and the conduction offsets on 40, many of them derived from measured gaps. They were 0.91 and 0.93 eV off (root mean square). Half of the valence offsets were within 0.38 eV, but 19 missed by over 1 eV, and the worst by 3.9 eV. Sorted afterwards, those with a face that is said to be made neutral by a partly filled plane, or with a warning of a field, did no better than predicting no change, and those with a gap of over 6 eV were about 1.2 eV off. The work and the dipole are unchecked. About a fifth of the library was added after this comparison: most of its magnets, ordered alloys and semimetals, every crystal of over 24 atoms, and those with Pr, Nd or a noble gas.", "properties": {"valence offset": {"bar": "missed, with a mean error in a change of 0.92 eV, against a bar of 0.35 and 1.76 for predicting no change", "least_change_taken_as_resolved": "0.95 eV"}, "conduction offset": {"bar": "missed, with a mean error in a change of 0.70 eV, against a bar of 0.35 and 1.42 for predicting no change", "least_change_taken_as_resolved": "0.95 eV"}}}, "known_limit": "Our DFT code often warns that a k-mesh, which is shifted off Γ, lacks the crystal's symmetry. For 107 bulk crystals with that warning, the HSE06 gaps were within 0.1 eV of VASP's. Its effect on the slabs is untested.", "warnings": ["Nothing tests how far the two crystals would react in time, or whether this interface could be grown. Other faces, endings or oxygen contents can give very different values."], "caution": "Some of these results are doubtful; see the notes after them.", "substrate": {"formula": "SrCN2", "space_group": "R-3m", "lattice_lengths_A": [3.952, 3.952, 15.122], "face": "(11-20)", "cells_in_the_ending": 1, "outer_planes_before_relaxing": "SrCN₂, SrCN₂ at 2.0 Å", "on_the_relaxed_bare_face": "each element's outermost atom lies at a depth of 0.0 Å for C, 0.0 Å for N and 0.0 Å for Sr", "hse06_gap_eV": 4.41, "r2scan_rvv10_gap_without_spin_orbit_coupling_eV": 3.46, "spin_orbit_coupling_included": true, "bare_ionisation_energy_eV": 4.83, "bare_electron_affinity_eV": 0.42}, "film": {"formula": "BiOBr", "space_group": "P4/nmm", "lattice_lengths_A": [3.926, 3.926, 8.146], "face": "(001)", "cells_in_the_ending": 1, "outer_planes_before_relaxing": "Br, Bi at 1.5 Å, O₂ at 2.8 Å", "on_the_relaxed_bare_face": "each element's outermost atom lies at a depth of 0.0 Å for Br, 1.6 Å for Bi and 2.9 Å for O", "note": "The lattice lengths are the unstrained crystal's, and the bare levels the strained film's.", "hse06_gap_eV": 2.68, "r2scan_rvv10_gap_without_spin_orbit_coupling_eV": 2.52, "spin_orbit_coupling_included": true, "bare_ionisation_energy_eV": 7.73, "bare_electron_affinity_eV": 5.05}, "fit": "7 cells of BiOBr(001) on 3 of SrCN₂(11-20), with [110] along [1-10-1], in 103.5 Å² and 246 atoms; the film is strained by −0.3% and −3.8% in the plane and +3.4% along its normal", "values": {"valence_offset_eV": -2.66, "conduction_offset_eV": -4.39, "work_of_separation_J_per_m2": 0.25, "shortest_distance_across_A": 3.22, "interface_dipole_eV": 0.23, "alignment": "staggered (type II), with the lower conduction edge in BiOBr and the higher valence edge in SrCN₂"}, "standard_errors": {"valence_offset_eV": 0.2, "conduction_offset_eV": 0.2, "interface_dipole_eV": 0.2}, "definitions": {"valence_offset_eV": "The film's valence edge less the substrate's.", "conduction_offset_eV": "The film's conduction edge less the substrate's.", "work_of_separation_J_per_m2": "The energy to part the interface into two relaxed slabs, with the film still strained.", "shortest_distance_across_A": "The shortest distance between an atom of the substrate and one of the film.", "interface_dipole_eV": "How far joining raises the film's levels against the substrate's, from where a common vacuum level puts them.", "standard_errors": "Rough allowances for tied endings, a field in a slab, charge in r²SCAN's bands or a semimetal's gap on the k-mesh. They aren't statistical, and leave out the method's own error."}, "search": ["the learned potential PET-MAD, with D3's dispersion, relaxed 32 placings, and has a work of separation of 0.41 J/m² for this one", "SrCN₂ ends, before relaxing and in one cell of its face, in SrCN₂, SrCN₂ at 2.0 Å", "BiOBr ends, before relaxing and in one cell of its face, in Br, Bi at 1.5 Å, O₂ at 2.8 Å"], "other_endings": [], "bonding": "shortest distance across 3.22 Å (Br–C, the film's atom first); contacts within 1.17 times their covalent radii and 0.7 Å of both atoms' shortest: Br–Sr 3.9 per nm² at 3.26–3.60 Å", "structure": {"cell_A": [[5.533, 0.0, 0.0], [2.597, 18.709, 0.0], [0.0, 0.0, 57.6]], "symbols": "Sr C N N Sr C N N Sr C N N Sr C N N Sr C N N Sr C N N Sr C N N Sr C N N Sr C N N Sr C N N Sr C N N Sr C N N Sr C N N Sr C N N Sr C N N Sr C N N Sr C N N Sr C N N Sr C N N Sr C N N Sr C N N Sr C N N Sr C N N Sr C N N Sr C N N Sr C N N Sr C N N Sr C N N Sr C N N Sr C N N Br Bi O O Bi Br Br Bi O O Bi Br Br Bi O O Bi Br Br Bi O O Bi Br Br Bi O O Bi Br Br Bi O O Bi Br Br Bi O O Bi Br Br Bi O O Bi Br Br Bi O O Bi Br Br Bi O O Bi Br Br Bi O O Bi Br Br Bi O O Bi Br Br Bi O O Bi Br Br Bi O O Bi Br Br Bi O O Bi Br Br Bi O O Bi Br Br Bi O O Bi Br Br Bi O O Bi Br Br Bi O O Bi Br Br Bi O O Bi Br Br Bi O O Bi Br", "substrate_atoms": 120, "positions_from_the_learned_potential_A": [[4.15, 3.13, 7.28], [2.78, 0.01, 7.2], [3.8, 0.7, 7.2], [4.48, 5.56, 7.22], [0.01, 0.0, 9.01], [1.37, 3.12, 9.11], [2.48, 3.63, 9.1], [5.79, 2.61, 9.12], [4.12, 3.12, 11.1], [5.37, 18.71, 11.05], [3.89, 0.5, 11.05], [4.36, 5.73, 11.06], [5.53, 0.0, 13.06], [1.36, 3.12, 13.06], [2.48, 3.63, 13.06], [5.77, 2.61, 13.06], [4.12, 3.12, 15.03], [2.77, 0.0, 15.03], [3.89, 0.51, 15.03], [4.35, 5.73, 15.03], [5.53, 0.0, 17.01], [1.36, 3.12, 17.01], [2.48, 3.63, 17.01], [5.77, 2.61, 17.01], [4.12, 3.12, 18.99], [2.77, 0.0, 18.99], [3.89, 0.51, 18.99], [4.35, 5.73, 18.99], [0.01, 0.01, 21.01], [1.41, 3.12, 20.93], [2.52, 3.63, 20.98], [5.82, 2.61, 20.88], [4.26, 3.15, 22.98], [2.8, 0.03, 22.98], [3.91, 0.56, 22.99], [4.4, 5.78, 22.94], [0.06, 0.05, 24.91], [1.59, 3.12, 24.68], [2.6, 3.81, 24.75], [0.58, 2.44, 24.58], [1.32, 9.37, 7.28], [5.49, 6.25, 7.2], [0.98, 6.94, 7.2], [1.66, 11.79, 7.22], [2.72, 6.24, 9.01], [4.08, 9.36, 9.11], [5.19, 9.87, 9.1], [2.96, 8.85, 9.12], [1.3, 9.35, 11.1], [5.48, 6.24, 11.05], [1.07, 6.74, 11.05], [7.07, 11.97, 11.06], [2.71, 6.24, 13.06], [4.07, 9.35, 13.06], [5.19, 9.86, 13.06], [2.94, 8.85, 13.06], [6.83, 9.35, 15.03], [5.48, 6.24, 15.03], [1.07, 6.74, 15.03], [7.06, 11.96, 15.03], [2.71, 6.24, 17.01], [4.07, 9.35, 17.01], [5.19, 9.86, 17.01], [2.94, 8.85, 17.01], [6.83, 9.35, 18.99], [5.48, 6.24, 18.99], [1.07, 6.74, 18.99], [7.06, 11.96, 18.99], [2.73, 6.25, 21.0], [4.06, 9.36, 20.96], [5.19, 9.86, 20.96], [2.94, 8.86, 20.94], [1.3, 9.36, 23.04], [5.53, 6.26, 22.97], [1.12, 6.74, 23.01], [7.08, 11.98, 22.95], [2.8, 6.26, 24.91], [4.11, 9.38, 24.78], [5.13, 10.06, 24.84], [3.1, 8.7, 24.69], [4.03, 15.6, 7.28], [2.67, 12.48, 7.2], [3.69, 13.18, 7.2], [4.37, 18.03, 7.22], [5.43, 12.48, 9.01], [6.79, 15.59, 9.11], [2.37, 16.11, 9.1], [5.67, 15.08, 9.12], [4.01, 15.59, 11.1], [2.66, 12.47, 11.05], [3.78, 12.98, 11.05], [4.24, 18.21, 11.06], [5.42, 12.47, 13.06], [6.78, 15.59, 13.06], [2.36, 16.1, 13.06], [5.65, 15.08, 13.06], [4.01, 15.59, 15.03], [2.65, 12.47, 15.03], [3.78, 12.98, 15.03], [4.24, 18.2, 15.03], [5.42, 12.47, 17.01], [6.78, 15.59, 17.01], [2.36, 16.1, 17.01], [5.65, 15.08, 17.01], [4.01, 15.59, 18.99], [2.65, 12.47, 18.99], [3.78, 12.98, 18.99], [4.24, 18.2, 18.99], [5.42, 12.48, 20.99], [6.76, 15.6, 20.93], [2.34, 16.11, 20.92], [5.64, 15.09, 20.94], [3.97, 15.61, 22.99], [2.67, 12.47, 22.95], [3.79, 12.97, 22.96], [4.29, 18.21, 22.96], [5.45, 12.51, 24.87], [6.7, 15.66, 24.67], [7.7, 16.36, 24.63], [5.7, 14.94, 24.69], [1.53, 1.68, 50.4], [4.15, 17.72, 48.77], [0.16, 0.35, 47.5], [2.92, 0.35, 47.5], [1.53, 1.69, 46.23], [4.15, 17.72, 44.64], [1.53, 1.68, 41.98], [4.16, 17.72, 40.38], [0.16, 0.35, 39.1], [2.93, 0.35, 39.09], [1.53, 1.68, 37.82], [4.15, 17.72, 36.22], [1.53, 1.68, 33.56], [4.15, 17.72, 32.01], [0.16, 0.35, 30.71], [2.92, 0.35, 30.7], [1.53, 1.68, 29.45], [4.15, 17.73, 27.72], [4.27, 4.35, 50.4], [4.3, 1.68, 48.77], [2.9, 3.02, 47.5], [5.66, 3.02, 47.5], [4.27, 4.36, 46.23], [4.3, 1.68, 44.64], [4.27, 4.36, 41.98], [4.3, 1.69, 40.38], [2.9, 3.02, 39.1], [5.67, 3.02, 39.09], [4.27, 4.36, 37.82], [4.3, 1.68, 36.22], [4.27, 4.36, 33.56], [4.29, 1.69, 31.99], [2.9, 3.02, 30.71], [5.66, 3.02, 30.7], [4.28, 4.36, 29.46], [4.29, 1.65, 27.74], [4.22, 9.7, 50.4], [4.25, 7.03, 48.77], [2.85, 8.37, 47.5], [5.62, 8.37, 47.5], [4.22, 9.7, 46.23], [4.25, 7.03, 44.64], [4.23, 9.7, 41.98], [4.25, 7.03, 40.38], [2.85, 8.36, 39.1], [5.62, 8.37, 39.09], [4.22, 9.7, 37.82], [4.25, 7.03, 36.22], [4.23, 9.7, 33.56], [4.25, 7.03, 32.01], [2.86, 8.36, 30.72], [5.61, 8.36, 30.71], [4.22, 9.7, 29.44], [4.25, 7.01, 27.75], [1.48, 7.03, 50.4], [1.5, 4.36, 48.77], [5.64, 5.69, 47.5], [2.87, 5.69, 47.5], [1.48, 7.03, 46.23], [1.51, 4.36, 44.64], [1.48, 7.03, 41.98], [1.51, 4.36, 40.38], [5.64, 5.69, 39.1], [2.88, 5.69, 39.09], [1.48, 7.03, 37.82], [1.51, 4.36, 36.22], [1.48, 7.03, 33.56], [1.5, 4.36, 32.0], [5.63, 5.69, 30.72], [2.88, 5.7, 30.71], [1.48, 7.04, 29.48], [1.48, 4.4, 27.83], [4.18, 15.04, 50.4], [4.2, 12.37, 48.77], [2.8, 13.71, 47.5], [5.57, 13.71, 47.5], [4.17, 15.05, 46.23], [4.2, 12.37, 44.64], [4.18, 15.05, 41.98], [4.2, 12.38, 40.38], [2.8, 13.71, 39.1], [5.57, 13.71, 39.09], [4.17, 15.05, 37.82], [4.2, 12.37, 36.22], [4.18, 15.05, 33.56], [4.2, 12.37, 32.02], [2.81, 13.71, 30.73], [5.56, 13.71, 30.72], [4.17, 15.05, 29.47], [4.19, 12.39, 27.79], [6.97, 12.37, 50.4], [1.46, 9.7, 48.77], [5.59, 11.04, 47.5], [2.83, 11.04, 47.5], [6.96, 12.38, 46.23], [1.46, 9.7, 44.64], [6.97, 12.37, 41.98], [1.46, 9.7, 40.38], [5.59, 11.04, 39.1], [2.83, 11.04, 39.09], [6.97, 12.38, 37.82], [1.46, 9.7, 36.22], [6.97, 12.37, 33.56], [1.46, 9.7, 32.0], [5.59, 11.04, 30.72], [2.84, 11.04, 30.71], [6.96, 12.37, 29.49], [1.48, 9.71, 27.82], [6.92, 17.72, 50.4], [6.94, 15.05, 48.77], [5.54, 16.38, 47.5], [2.78, 16.38, 47.5], [6.92, 17.72, 46.23], [6.94, 15.05, 44.64], [6.92, 17.72, 41.98], [6.95, 15.05, 40.38], [5.55, 16.38, 39.1], [2.78, 16.38, 39.09], [6.92, 17.72, 37.82], [6.94, 15.05, 36.22], [6.92, 17.72, 33.56], [6.94, 15.05, 32.01], [5.54, 16.39, 30.73], [2.78, 16.39, 30.72], [6.92, 17.71, 29.47], [6.96, 15.02, 27.88]], "relaxed_positions_A": [[4.15, 3.13, 7.28], [2.78, 0.01, 7.2], [3.8, 0.7, 7.2], [4.48, 5.56, 7.22], [0.01, 0.0, 9.01], [1.37, 3.12, 9.11], [2.48, 3.63, 9.1], [5.79, 2.61, 9.12], [4.12, 3.12, 11.1], [5.37, 18.71, 11.05], [3.89, 0.5, 11.05], [4.36, 5.73, 11.06], [5.53, 0.0, 13.06], [1.36, 3.12, 13.06], [2.48, 3.63, 13.06], [5.77, 2.61, 13.06], [4.12, 3.12, 15.03], [2.77, 0.0, 15.03], [3.89, 0.51, 15.03], [4.35, 5.73, 15.03], [5.53, 0.0, 17.01], [1.36, 3.12, 17.01], [2.48, 3.63, 17.01], [5.77, 2.61, 17.01], [4.12, 3.12, 18.99], [2.77, 0.0, 18.99], [3.89, 0.51, 18.99], [4.35, 5.73, 18.99], [0.01, 0.01, 20.95], [1.41, 3.12, 20.94], [2.53, 3.63, 20.98], [5.82, 2.61, 20.9], [4.25, 3.15, 22.97], [2.8, 0.03, 22.95], [3.92, 0.55, 22.97], [4.4, 5.77, 22.91], [0.06, 0.05, 24.8], [1.56, 3.13, 24.73], [2.59, 3.79, 24.77], [0.52, 2.46, 24.69], [1.32, 9.37, 7.28], [5.49, 6.25, 7.2], [0.98, 6.94, 7.2], [1.66, 11.79, 7.22], [2.72, 6.24, 9.01], [4.08, 9.36, 9.11], [5.19, 9.87, 9.1], [2.96, 8.85, 9.12], [1.3, 9.35, 11.1], [5.48, 6.24, 11.05], [1.07, 6.74, 11.05], [7.07, 11.97, 11.06], [2.71, 6.24, 13.06], [4.07, 9.35, 13.06], [5.19, 9.86, 13.06], [2.94, 8.85, 13.06], [6.83, 9.35, 15.03], [5.48, 6.24, 15.03], [1.07, 6.74, 15.03], [7.06, 11.96, 15.03], [2.71, 6.24, 17.01], [4.07, 9.35, 17.01], [5.19, 9.86, 17.01], [2.94, 8.85, 17.01], [6.83, 9.35, 18.99], [5.48, 6.24, 18.99], [1.07, 6.74, 18.99], [7.06, 11.96, 18.99], [2.72, 6.25, 20.95], [4.06, 9.36, 20.97], [5.19, 9.86, 20.97], [2.94, 8.86, 20.96], [1.3, 9.36, 23.01], [5.53, 6.26, 22.95], [1.12, 6.74, 22.99], [7.07, 11.97, 22.93], [2.8, 6.25, 24.8], [4.09, 9.38, 24.8], [5.12, 10.06, 24.83], [3.07, 8.7, 24.75], [4.03, 15.6, 7.28], [2.67, 12.48, 7.2], [3.69, 13.18, 7.2], [4.37, 18.03, 7.22], [5.43, 12.48, 9.01], [6.79, 15.59, 9.11], [2.37, 16.11, 9.1], [5.67, 15.08, 9.12], [4.01, 15.59, 11.1], [2.66, 12.47, 11.05], [3.78, 12.98, 11.05], [4.24, 18.21, 11.06], [5.42, 12.47, 13.06], [6.78, 15.59, 13.06], [2.36, 16.1, 13.06], [5.65, 15.08, 13.06], [4.01, 15.59, 15.03], [2.65, 12.47, 15.03], [3.78, 12.98, 15.03], [4.24, 18.2, 15.03], [5.42, 12.47, 17.01], [6.78, 15.59, 17.01], [2.36, 16.1, 17.01], [5.65, 15.08, 17.01], [4.01, 15.59, 18.99], [2.65, 12.47, 18.99], [3.78, 12.98, 18.99], [4.24, 18.2, 18.99], [5.42, 12.47, 20.94], [6.76, 15.6, 20.95], [2.35, 16.11, 20.94], [5.64, 15.09, 20.96], [3.97, 15.61, 22.98], [2.66, 12.47, 22.93], [3.78, 12.98, 22.93], [4.29, 18.22, 22.94], [5.43, 12.5, 24.76], [6.72, 15.65, 24.72], [7.73, 16.35, 24.72], [5.71, 14.94, 24.73], [1.53, 1.68, 50.4], [4.15, 17.72, 48.77], [0.15, 0.35, 47.5], [2.92, 0.35, 47.5], [1.52, 1.69, 46.23], [4.15, 17.72, 44.64], [1.53, 1.69, 41.98], [4.15, 17.72, 40.38], [0.15, 0.35, 39.1], [2.92, 0.35, 39.09], [1.53, 1.69, 37.82], [4.15, 17.72, 36.22], [1.53, 1.69, 33.56], [4.15, 17.72, 31.96], [0.16, 0.35, 30.68], [2.92, 0.35, 30.67], [1.53, 1.68, 29.41], [4.15, 17.73, 27.73], [4.27, 4.36, 50.4], [4.29, 1.69, 48.77], [2.89, 3.02, 47.5], [5.66, 3.02, 47.5], [4.27, 4.36, 46.23], [4.29, 1.69, 44.64], [4.27, 4.36, 41.98], [4.3, 1.69, 40.38], [2.9, 3.02, 39.1], [5.66, 3.02, 39.09], [4.27, 4.36, 37.82], [4.29, 1.69, 36.22], [4.27, 4.36, 33.56], [4.29, 1.69, 31.95], [2.89, 3.02, 30.69], [5.66, 3.02, 30.67], [4.28, 4.36, 29.41], [4.28, 1.66, 27.75], [4.22, 9.7, 50.4], [4.24, 7.03, 48.77], [2.85, 8.37, 47.5], [5.61, 8.37, 47.5], [4.22, 9.71, 46.23], [4.24, 7.03, 44.64], [4.22, 9.7, 41.98], [4.25, 7.03, 40.38], [2.85, 8.37, 39.1], [5.61, 8.37, 39.09], [4.22, 9.7, 37.82], [4.24, 7.03, 36.22], [4.22, 9.7, 33.56], [4.25, 7.03, 31.97], [2.86, 8.37, 30.7], [5.61, 8.36, 30.69], [4.22, 9.7, 29.41], [4.26, 7.01, 27.75], [1.48, 7.03, 50.4], [1.5, 4.36, 48.77], [5.64, 5.7, 47.5], [2.87, 5.7, 47.5], [1.48, 7.03, 46.23], [1.5, 4.36, 44.64], [1.48, 7.03, 41.98], [1.51, 4.36, 40.38], [5.64, 5.69, 39.1], [2.87, 5.7, 39.09], [1.48, 7.03, 37.82], [1.5, 4.36, 36.22], [1.48, 7.03, 33.56], [1.5, 4.35, 31.95], [5.63, 5.7, 30.69], [2.88, 5.7, 30.68], [1.48, 7.04, 29.44], [1.46, 4.4, 27.82], [4.17, 15.05, 50.4], [4.19, 12.38, 48.77], [2.8, 13.71, 47.5], [5.56, 13.71, 47.5], [4.17, 15.05, 46.23], [4.2, 12.38, 44.64], [4.17, 15.05, 41.98], [4.2, 12.38, 40.38], [2.8, 13.71, 39.1], [5.57, 13.71, 39.09], [4.17, 15.05, 37.82], [4.2, 12.38, 36.22], [4.17, 15.05, 33.56], [4.2, 12.38, 31.98], [2.81, 13.71, 30.71], [5.56, 13.71, 30.7], [4.17, 15.05, 29.42], [4.19, 12.39, 27.78], [6.96, 12.37, 50.4], [1.45, 9.7, 48.77], [5.59, 11.04, 47.5], [2.82, 11.04, 47.5], [6.96, 12.38, 46.23], [1.45, 9.7, 44.64], [6.96, 12.38, 41.98], [1.46, 9.71, 40.38], [5.59, 11.04, 39.1], [2.82, 11.04, 39.09], [6.96, 12.38, 37.82], [1.45, 9.7, 36.22], [6.96, 12.38, 33.56], [1.45, 9.7, 31.96], [5.58, 11.04, 30.7], [2.84, 11.04, 30.69], [6.96, 12.37, 29.45], [1.47, 9.71, 27.81], [6.91, 17.72, 50.4], [6.94, 15.05, 48.77], [5.54, 16.39, 47.5], [2.77, 16.39, 47.5], [6.91, 17.72, 46.23], [6.94, 15.05, 44.64], [6.92, 17.72, 41.98], [6.94, 15.05, 40.38], [5.54, 16.38, 39.1], [2.78, 16.39, 39.09], [6.91, 17.72, 37.82], [6.94, 15.05, 36.22], [6.92, 17.72, 33.56], [6.94, 15.05, 31.96], [5.55, 16.39, 30.7], [2.79, 16.39, 30.69], [6.92, 17.72, 29.42], [6.97, 15.02, 27.87]], "largest_force_eV_per_A": 0.022}, "notes_on_the_results": {"warnings": ["The slab of SrCN₂ carries a field, by which its levels are put 0.15 eV higher at the interface than in its middle. The values are less sure for that.", "In r²SCAN's narrower gaps the two crystals' bands overlap, so charge that passes between them may make the offsets too small.", "The comparison with measurements had no search of the whole zone, and took every spin–orbit shift from r²SCAN, so it doesn't test how the edges of BiOBr are found here."]}, "run_times": ["structure search with the learned potential PET-MAD and D3 (246 atoms): 1,108 s on 16 vCPUs (AMD EPYC).", "r²SCAN+rVV10 potentials and edges of a bulk crystal in our DFT code, 2 runs (4 to 6 atoms): 6 to 8 s each on 16 vCPUs (AMD EPYC).", "HSE06 band edges of a bulk crystal in our DFT code, 2 runs (4 to 6 atoms): 6 to 8 s each on 16 vCPUs (AMD EPYC).", "r²SCAN+rVV10 relaxation of a slab in our DFT code (246 atoms): 1,082 s on 60 vCPUs (AMD EPYC).", "r²SCAN+rVV10 single point of a slab in our DFT code (246 atoms): 480 s on 60 vCPUs (AMD EPYC).", "r²SCAN+rVV10 relaxation of a slab in our DFT code, 2 runs (120 to 126 atoms): 136 to 355 s each on 16 vCPUs (Intel Xeon).", "r²SCAN+rVV10 single point of a slab in our DFT code, 2 runs (120 to 126 atoms): 69 to 80 s each on 16 vCPUs (Intel Xeon).", "HSE06 band edges of SrCN₂, at listed points and over the zone, in our DFT code (4 atoms): 12 s on 16 vCPUs (AMD EPYC).", "HSE06 band edges of BiOBr, at listed points and over the zone, in our DFT code (6 atoms): 13 s on 16 vCPUs (AMD EPYC).", "HSE06 band edges of BiOBr over the zone, without and with spin–orbit coupling, each started from r²SCAN, in our DFT code (6 atoms): 175 s on 16 vCPUs (Intel Xeon)."]}